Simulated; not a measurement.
{"formula": "Zn3MnSe4", "space_group": "I-42m", "property": "altermagnetism and spin splitting", "method": {"name": "r²SCAN", "program": "dft", "known_error": "Its classing of a given order agreed with a second analysis for all 137 antiferromagnets in our tests, so it is as sure as the calculated order and structure."}, "notes": ["These values belong to the calculated collinear order, which may well not be the real one, and another order would have others.", "In the calculated order, spins are opposed in half of the Mn–Mn pairs at 5.72 Å and in half at 7.00 Å. The real crystal's pattern can be another.", "The remaining notes are on the crystal's structure and ground state.", "r²SCAN can choose the wrong magnetic order, or give one to a crystal that really has none."], "caution": "The crystal's structure or ground state is in some doubt; see the notes after the results.", "values": {"is_altermagnet": false, "largest_spin_moment_within_a_sphere_μB": 4.29}, "structure": {"cell": {"a": 5.72, "c": 11.429}, "sites": [["Zn", "2a", 0, 0, 0], ["Zn", "4d", 0, 0.5, 0.25], ["Mn", "2b", 0, 0, 0.5], ["Se", "8i", 0.2444, 0.2444, 0.1273]], "relaxed_in": "r²SCAN", "starting_structure": "a guess, made by putting other elements into another crystal's structure, and relaxing or resizing it with learned potentials"}, "ground_state": {"method": "r²SCAN", "program": "dft", "energy_above_hull_meV_per_atom": 12, "magnetic_order": "antiferromagnetic"}, "notes_on_the_results": {"notes": ["It isn't an altermagnet, since a translation takes one spin's atoms to the other's, which makes the two spins' bands the same at every k-point. None of the orders that were searched is one.", "The remaining notes are on the crystal's structure and ground state.", "Without a U, the gap in r²SCAN of a compound with moments on an open d shell can be several times too narrow."]}}